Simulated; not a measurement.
{"property": "binding of a point defect to a dislocation", "host": "W", "host_structure": "bcc", "dislocation": "1/2⟨111⟩ screw dislocation", "burgers_vector": "1/2⟨111⟩, 2.73 Å long", "line": "⟨111⟩", "defect": "Sc in place of W", "series": ["Substitutes for W, and its vacancy, at the 1/2⟨111⟩ screw dislocation in W, by defect", "Sc in place of W at the dislocations of W, by dislocation", "Substitutional Sc at the 1/2⟨111⟩ screw dislocation in bcc elements, by host"], "definition": "The defect's energy in the perfect crystal less that at its best place found at the core, each over the same cell without it, so that a positive value means attraction. The defect is defined by the atoms added and removed, and may take any shape.", "cell": "A periodic cell of 693 atoms, 8.2 Å long along the line, has two straight dislocations of opposite sign. Each lies 24 Å from the nearest other, and the cell was strained to cancel its mean normal stresses across the line, which leaves shear stresses of up to 0.2 GPa. One dislocation takes the defect.", "method": "Plane-wave PAW DFT in our DFT code, at 0 K, with no vibrations or spin–orbit coupling. Every run has a cutoff of 330 eV (the middle of its fade, and below the program's default for many elements), with our DFT code's larger frozen core for W, and Gaussian smearing of 0.25 eV. PBEsol relaxed the structures, at its own lattice. The values in r²SCAN and RPBE are single points on those, scaled to each one's own volume. Each supercell's energy follows our DFT code's search for lower electronic states, magnetic ones included. The reference is a perfect supercell of 216 atoms with the same length along the line. Forces are under 0.02 eV/Å, with the atoms over 11 Å across the line from the defect held, on a 1×1×2 k-mesh that is shifted by a quarter step. Half-shifted meshes of 2×2×8 and 3×3×8 in the two cells, run from the same moments with no new search, change PBEsol's binding by +0.04 eV, which is added to each method's value. They also decide between places within 0.08 eV.", "search": "At the core the learned potential PET-MAD made 22 relaxations, from unlike sites and from random leaps. DFT relaxed 4 structures: the lowest of those and some sites picked for their strain or bonding. The perfect crystal was searched likewise, with 1 in DFT.", "known_errors": "This kind of calculation narrowly missed its check against measurements. r²SCAN gave 9 of 13 bindings within a factor of 1.5 (median error 18%), while H in Al, N in Fe, O in Ta and Ag in Al were 36 to 70% too weak. Differences between like cases had 13 of 16 signs right, but a median error of 53%, where 50% was allowed. That covers only the hosts Al, Fe, Ni, Cu, Ag, Ta and W. In a test with embedded-atom potentials, this cell bound a vacancy 0% more strongly in W and 6% more strongly in Fe than a cell over twice as wide. In 5 DFT repeats, a line at least half as long again changed the binding by 0.015 eV (3%) on average. In 11 random cases, a search twice as wide and from another seed changed none by over 0.03 eV (3%). On nine bindings in Al, Cu, Mo and W, eight of them in smaller cells, r²SCAN in VASP differed by 0.012 eV (2%) on average, and by at most 0.035 eV (9%). On 27 in Al, Nb and Ta it differed by 0.029 eV (4%) on average, and most for Fe, whose moments differed too: by 0.12 eV (14%) in Ta, and by 0.23 eV in Nb, where our DFT code found no binding. In 58 tests of r²SCAN, PBEsol and RPBE on small cells, these settings gave forces within 0.5% of those at 600 eV with the default cores.", "binding_energy_eV": {"PBEsol": 0.15, "RPBE": 0.18}, "by_place": {"about": "PBEsol's binding at each unlike place that it relaxed, on the relaxations' mesh, plus the finer meshes' change of the best place's binding. So the other rows can be 0.1 eV off.", "columns": ["x from the core's middle (Å)", "y", "the clean site's volume (% over the crystal's)", "nearest atoms", "binding (eV)"], "rows": [[0.0, 1.4, 3.4, "12 W at 2.71–3.20 Å", 0.15], [2.6, 1.4, 1.4, "12 W at 2.71–3.22 Å", 0.15], [-12.9, -12.0, 0.1, "14 W at 2.77–3.16 Å", 0.06, "between the dislocations"], [-14.2, -9.7, 0.1, "14 W at 2.76–3.17 Å", 0.06]]}, "structures_in_PBEsol": {"about": "Of the main states. Atoms are given in Å from the guest, with z along the line, and at the core y normal to {110}. The crystal's nearest neighbours are 2.73 Å apart. A Löwdin charge depends on its basis, and suits only a comparison of the two places.", "clean_core": {"atoms_unlike_the_crystal's_by_common_neighbour_analysis_in_2.73_ang_of_line": {"other": 3}}, "at_the_core": {"ang_from_the_core's_middle": 1.5, "clean_site's_Voronoi_volume_percent_over_the_crystal's": 3.4, "nearest_atoms": "12 W at 2.71–3.20 Å", "ang_off_its_site": 0.01, "host_atoms_that_moved_over_0.3_bonds": 0, "Lowdin_charge_e": 0.17, "moment_added_to_the_cell_muB": 0.0, "atoms": ["Sc 0.00 0.00 0.00", "W -2.68 0.00 -0.44", "W 2.68 0.00 0.44", "W 0.03 0.02 -2.81", "W -0.03 0.02 2.81", "W -1.33 -2.30 -0.91", "W 1.34 -2.29 0.91", "W 1.32 2.26 -1.08", "W -1.32 2.26 1.08", "W -1.29 2.24 -1.66", "W 1.29 2.24 1.66", "W 1.32 -2.28 -1.82", "W -1.32 -2.28 1.82", "W 2.63 0.01 -2.29", "W -2.63 0.01 2.29"]}, "in_the_perfect_crystal": {"nearest_atoms": "14 W at 2.77–3.15 Å", "ang_off_its_site": 0.0, "host_atoms_that_moved_over_0.3_bonds": 0, "Lowdin_charge_e": 0.16, "moment_added_to_the_cell_muB": 0.0, "atoms": ["Sc 0.00 0.00 0.00", "W -2.61 0.00 -0.92", "W 2.61 0.00 0.92", "W -1.30 2.26 0.92", "W 1.31 2.26 -0.92", "W -1.31 -2.26 0.92", "W 1.31 -2.26 -0.92", "W 0.00 0.00 2.77", "W 0.00 0.00 -2.77", "W 1.29 -2.23 1.82", "W -1.29 2.23 -1.82", "W -1.29 -2.23 -1.82", "W 1.29 2.23 1.82", "W -2.57 0.00 1.82", "W 2.57 0.00 -1.82"]}}, "run_times": ["PBEsol relaxation of the host alone in the dipole's cell, with a search for lower electronic states, in our DFT code (693 atoms): 180 s on one H200.", "a search of a defect's sites and shapes, with the learned potential PET-MAD, 2 runs (216 to 693 atoms): 66 to 76 s each on 16 vCPUs (AMD EPYC, Intel Xeon).", "PBEsol relaxation of the defect in the dipole's cell, with a search for lower electronic states, in our DFT code, 4 runs (693 atoms): 181 to 184 s each on one H100.", "PBEsol single point of the host alone in the dipole's cell, on a finer mesh, in our DFT code (693 atoms): 131 s on one H100.", "PBEsol single point of the defect in the dipole's cell, on a finer mesh, in our DFT code, 2 runs (693 atoms): 214 to 219 s each on one H100.", "r²SCAN single point of the defect in the dipole's cell, with a search for lower electronic states, in our DFT code (693 atoms): 271 s on one H100.", "r²SCAN single point of the host alone in the dipole's cell, with a search for lower electronic states, in our DFT code (693 atoms): 254 s on one H200.", "RPBE single point of the defect in the dipole's cell, with a search for lower electronic states, in our DFT code (693 atoms): 152 s on one H100.", "RPBE single point of the host alone in the dipole's cell, with a search for lower electronic states, in our DFT code (693 atoms): 140 s on one H200.", "PBEsol relaxation of the host alone in the perfect supercell, with a search for lower electronic states, in our DFT code (216 atoms): 1,036 s on 8 vCPUs (AMD EPYC).", "PBEsol relaxation of the defect in the perfect supercell, with a search for lower electronic states, in our DFT code (216 atoms): 22 s on one H100.", "PBEsol single point of the host alone in the perfect supercell, on a finer mesh, in our DFT code (216 atoms): 25 s on one H200.", "PBEsol single point of the defect in the perfect supercell, on a finer mesh, in our DFT code (216 atoms): 26 s on one H100.", "r²SCAN single point of the defect in the perfect supercell, with a search for lower electronic states, in our DFT code (216 atoms): 28 s on one H100.", "r²SCAN single point of the host alone in the perfect supercell, with a search for lower electronic states, in our DFT code (216 atoms): 1,299 s on 8 vCPUs (AMD EPYC).", "RPBE single point of the defect in the perfect supercell, with a search for lower electronic states, in our DFT code (216 atoms): 19 s on one H100.", "RPBE single point of the host alone in the perfect supercell, with a search for lower electronic states, in our DFT code (216 atoms): 767 s on 8 vCPUs (AMD EPYC)."]}